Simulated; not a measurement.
{"reaction": "HfF4 + SiHCl3 → Hf(SiCl3)F3 + HF", "what": "Silylation in the gas: the SiCl3 of SiHCl3 takes the place of F on Hf, and that leaves with its H.", "about": "One reaction of two uncharged molecules in the gas. The first is a precursor for atomic layer or chemical vapour deposition, a fragment of one or the product of its earlier exchanges, and the other a co-reactant, etchant, by-product or radical that it may meet. Such reactions run where doses overlap, and are only analogues of those on a surface. The reaction was listed by rule, so the same pair may react faster in another way, and its molecules may never have been made. Each is taken as a monomer, though some, such as BH3 and many of Al's, dimerise. Formulas show which atoms are joined, and no multiple bonds.", "method": {"program": "PySCF 2.15.1, in Gaussian basis sets with density fitting. Elements beyond Kr have scalar-relativistic core potentials, and lighter ones no relativity.", "search": "The learned potential OrbMol-v2 searched each molecule's shapes, conformers and spins. It sought the path from random guesses with the bonds half made, and by drawing the free molecules together, and followed each saddle down on both sides. Isomers of one complex are taken to interconvert freely.", "structures": "The lowest few forms of each molecule and the lowest path's saddles were relaxed in ωB97X-D3(BJ), in def2-TZVP with def2-SVP on C and H. So were that path's intermediates, and the reactants' complex and the deepest one where the potential binds them by over 34 kJ/mol, in one whole spin. That functional also gave the harmonic vibrations (by finite differences), the dipoles, the Mayer bond orders and the Hirshfeld charges, whose free atoms are spherical, spin-restricted Hartree–Fock ones.", "energies": "Single points on those structures in def2-TZVPD, with no counterpoise correction. ωB97M-V is the main method, and each molecule has the spin that is lowest in it. Open shells are unrestricted, and so is a singlet saddle, pair's complex or molecule with a partly filled d shell, where ωB97X-D3(BJ) finds that lower. Those states were tested for stability only in that functional, from which the others start. The d⁰ molecules of Cr, Ru and Os were tested too, unless a doubt says otherwise, but are taken as open shells only where all four functionals prefer that by 8 kJ/mol or more, since exact exchange favours it. Other singlet molecules are restricted and untested. r²SCAN has no exact exchange, and usually puts barriers too low. Spin–orbit coupling is left out, but for the levels of free O, OH and halogen atoms, which are from separate first-order PBE0 runs in our DFT code.", "CCSD(T)": "On restricted Hartree–Fock orbitals with a frozen core, in def2-TZVPP, plus MP2's change on going to def2-QZVPP. It isn't extrapolated to a complete basis. Transition metals' outer s and p shells, and the d shells of Ga to Br and In to I, are correlated in these valence bases with no counterpoise correction, which overbinds their saddles and complexes (by up to 26 kJ/mol, or 39%, in a few tests in MP2).", "thermal_terms": "Ideal gases at 1 bar, of rigid rotors with unscaled harmonic vibrations, each in one conformer. The entropy of modes under about 100 cm⁻¹ is damped by Grimme's formula. All the methods share these terms.", "rates": "Transition-state theory from the free reactants over each saddle, with Eckart's tunnelling. That is in series with their meeting, as hard spheres 5 Å across, and with the products' parting, by detailed balance with such a meeting (or for a single product, with its falling apart at kT/h). They're forward rates, in the limit of high pressure, with any complex in a steady state. An error of 10 kJ/mol changes one eightfold at 300 °C. The shared entropies' error can be tenfold too, and isn't in the spread."}, "known_errors": ["Against measurements on small molecules, ωB97M-V missed three of our five marks. Its reaction enthalpies are off by 7 kJ/mol on average (8%) in 27 cases with no transition metal, which passed, and by 20 (24%) in 14 with one, which missed. Its 16 rates of abstraction are off threefold on average, which passed. Its 12 other rates are off twentyfold, and their changes between like cases by 106%, which missed. The worst are its only two of transition metals: Ti(NMe2)4 with NH3 is ten million times too slow, for no known reason, and Fe(CO)4 with H2, which changes spin, 20,000 times too fast. Its 20 activation energies are off by 7 kJ/mol (42%), which missed. In that order CCSD(T), which lacks that Ti case, is off by 6%, 16%, elevenfold, eightfold and 21%. Four more cases have no calculated rate. Nearly all the rates are of silanes and germanes, and none is of Mo, W, Ru, Rh or Ir, nor of an exchange between centres, a silylation, an addition to an oxo or a transfer of O.", "In 47 random cases with a rate, most of them small, a separate search from other random starts gave one over ten times higher in 1 (2%), by 300,000 times, and over ten times lower in 2.", "DFT refines only the potential's lowest saddle for a stage, unless that fails. "], "molecules": {"HfF4": {"spin": "singlet", "reacting_bonds": ["Hf–F 1.90 Å, order 0.98"], "charges_e": ["Hf +1.07"], "dipole_D": 0.01, "symmetry_number": 12}, "SiHCl3": {"spin": "singlet", "reacting_bonds": ["H–Si 1.47 Å, order 0.94"], "dipole_D": 0.83, "symmetry_number": 3}, "Hf(SiCl3)F3": {"spin": "singlet", "reacting_bonds": ["Hf–Si 2.67 Å, order 0.72"], "charges_e": ["Hf +0.81"], "dipole_D": 1.0, "symmetry_number": 1}, "HF": {"spin": "singlet", "reacting_bonds": ["H–F 0.93 Å, order 0.97"], "dipole_D": 1.9, "symmetry_number": 1}}, "reaction_enthalpy_at_298_K_kJ_mol": {"ωB97M-V": 217.2, "PW6B95-D3(BJ)": 208.2, "PBE0-D3(BJ)": 205.0, "r²SCAN-D4": 220.3, "CCSD(T)": 217.1, "range": "15.3 kJ/mol, 7% of their mean size", "signs": "agree"}, "of_which_zero_point_kJ_mol": -2.6, "reaction_entropy_at_298_K_J_mol_K": -1.4, "ωB97M-V_reaction_free_energy_at_1_bar_kJ_mol": {"100 °C": 218.6, "200 °C": 220.0, "300 °C": 221.3, "400 °C": 222.6}, "paths": [{"whole_spin": "singlet", "tries": 240, "path": "The lowest found. A lower one may exist.", "stages": [{"saddle_between": "the reactants' complex and the products' complex, by descents in DFT", "imaginary_mode_cm-1": "264i", "enthalpy_over_the_free_reactants_at_298_K_kJ_mol": {"ωB97M-V": 197.1, "PW6B95-D3(BJ)": 191.9, "PBE0-D3(BJ)": 185.1, "r²SCAN-D4": 185.1, "CCSD(T)": 201.7, "range": "16.6 kJ/mol, 9% of their mean size", "signs": "agree"}, "of_which_zero_point_kJ_mol": -1.5, "entropy_at_298_K_J_mol_K": -149.1, "parting": ["Hf–F 2.23 Å, order 0.37", "H–Si 1.98 Å, order 0.29"], "forming": ["Hf–Si 2.89 Å, order 0.37", "H–F 1.05 Å, order 0.61"], "other_bonds_between_the_two": ["Hf–Cl 2.73 Å, order 0.34"], "charge_on_the_first_reactants_atoms_e": -0.11, "structure_Å": "Hf 0.00 0.00 0.00; F 1.65 -0.37 0.86; F -1.36 1.37 -1.12; F -1.31 -1.18 0.70; F 0.46 -0.66 -1.72; Cl 2.49 3.04 1.15; Si 0.56 2.77 0.58; H -0.58 2.03 -0.86; Cl -0.38 1.63 2.15; Cl -0.36 4.59 0.66"}], "lowest_complexes_found": [{"what": "the products' complex", "enthalpy_over_the_free_reactants_at_298_K_kJ_mol": {"ωB97M-V": 151.9, "PW6B95-D3(BJ)": 148.7, "PBE0-D3(BJ)": 139.1, "r²SCAN-D4": 150.1, "range": "12.8 kJ/mol, 9% of their mean size", "signs": "agree"}, "entropy_at_298_K_J_mol_K": -139.6, "parting": ["Hf–F 2.31 Å, order 0.27", "H–Si 2.70 Å, order 0.00"], "forming": ["Hf–Si 2.76 Å, order 0.77", "H–F 0.98 Å, order 0.78"], "charge_on_the_first_reactants_atoms_e": -0.06}]}], "rates": {"°C": [100, 200, 300, 400], "log10_rate_constant_cm3_per_molecule_and_s": {"ωB97M-V": [-41.9, -36.1, -32.2, -29.5], "PW6B95-D3(BJ)": [-41.2, -35.5, -31.7, -29.1], "PBE0-D3(BJ)": [-40.3, -34.7, -31.1, -28.6], "r²SCAN-D4": [-40.6, -34.8, -31.1, -28.6], "CCSD(T)": [-42.6, -36.6, -32.6, -29.8], "range": [2.3, 1.9, 1.5, 1.2]}, "ωB97M-V_log10_chance_per_collision": [-32.3, -26.5, -22.7, -20.0], "ωB97M-V_limited_at_300_°C_by": "a saddle", "ωB97M-V_tunnelling_factor_at_the_highest_saddle": [1.0, 1.0, 1.0, 1.0]}, "notes_on_the_results": {"doubts": ["In the product an atom bridges the metal and a Si (Si–Cl 2.19 Å, order 0.86), which its formula doesn't show."]}, "run_times": ["search over shapes, conformers and spins, with the learned potential OrbMol-v2, 4 runs (2 to 8 atoms): 12 to 21 s each on 4 vCPUs (AMD EPYC).", "ωB97X-D3(BJ) relaxations and vibrations, and single points in four functionals, in PySCF, 3 runs (5 to 8 atoms): 80 to 549 s each on 8 vCPUs (AMD EPYC, Intel Xeon).", "ωB97X-D3(BJ) relaxations and vibrations, and single points in four functionals, in PySCF (2 atoms): 10 s on 4 vCPUs (AMD EPYC).", "search for a reaction's path, with the learned potential OrbMol-v2, 2 runs (10 atoms): 371 to 425 s each on 16 vCPUs (AMD EPYC).", "ωB97X-D3(BJ) saddle search and vibrations, and single points in four functionals, in PySCF (10 atoms): 2,144 s on 16 vCPUs (AMD EPYC).", "ωB97X-D3(BJ) relaxation of a complex, its vibrations, and single points in four functionals, in PySCF (10 atoms): 549 s on 16 vCPUs (Intel Xeon).", "CCSD(T) in a triple-zeta basis, and MP2 in that and a quadruple-zeta one, in PySCF (10 atoms): 2,139 s on 32 vCPUs (AMD EPYC).", "CCSD(T) in a triple-zeta basis, and MP2 in that and a quadruple-zeta one, in PySCF (5 atoms): 209 s on 8 vCPUs (AMD EPYC).", "CCSD(T) in a triple-zeta basis, and MP2 in that and a quadruple-zeta one, in PySCF, 2 runs (2 to 5 atoms): 4 to 143 s each on 4 vCPUs (AMD EPYC).", "CCSD(T) in a triple-zeta basis, and MP2 in that and a quadruple-zeta one, in PySCF (8 atoms): 2,622 s on 16 vCPUs (Intel Xeon)."]}